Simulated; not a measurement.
{"property": "cleavage", "host": "Ge3N4", "host_structure": "β-Si3N4-type", "plane": "(1 0 -1 0)", "series": ["The cleavage of β-Si3N4-type Ge3N4", "The cleavage of β-Si3N4-type crystals on (1 0 -1 0)"], "definition": "The work of separation is the energy to part the crystal at a cut, per unit area, and so is the sum of the two new faces' energies. The rigid one moves the two sides apart with no atom relaxed, and the traction is its slope with the opening. The rigid values are those of the cut that is given, which of those that were tried is the weakest rigidly, without spin. The relaxed ones are those of the slab's own cut, which relaxes lower, and to which any reconstruction, or start that names no cut, belongs. The lowest work also counts any wider cell that was searched. Griffith's toughness is the stress intensity at which a sharp mode-I crack on this plane releases the lowest work, by anisotropic elasticity in plane strain. It is given as a range over the directions of the crack's front. It leaves out lattice trapping and plastic flow, so a ductile metal's real toughness is far higher. The z axis is the plane's normal, so a slab's upper face is (1 0 -1 0).", "method": "r²SCAN in VASP 6.6.1 (a patched build), on 42 atoms that are 20.9 Å thick, in a cell of 3.09 × 8.06 Å, with about 12.5 Å of vacuum once they're apart. The learned potential PET-MAD ranked 21 cuts of the plane's own cell, and searched the lowest for other forms, in 160 relaxations from shakes and bursts of heat. r²SCAN then relaxed the starts that are listed, and every value and structure here is DFT's. No atom was added or removed, and a reconstruction of a longer period would be missed. Forms in which N or O pairs as in a molecule were left out, where there was any other. Proposed forms in which a layer peels off were left out, since in a metastable crystal they begin another phase. So were clean faces on which the search's heat or hard shakes had put an atom on another element's site, or sunk one metal below another, which takes diffusion. The slab's middle, with 11 of its atoms, was held as in the crystal. The rest was relaxed on 8 k-points, and the energy is on 20 k-points, with Gaussian smearing of 0.07 eV and, where its faces differ, a dipole correction. A relaxation had that only if the slab has a gap and its two vacuum levels differ by over 1 eV. The closed cell has the same points in the plane, and its cut was opened by lengthening its third vector. All values are from plane waves to 600 eV and the PAW datasets Ge_d_GW and N_GW_new. Stresses were corrected for the basis's Pulay stress. Moments, parallel on each face, were tried on the atoms that lose bonds, in the rigid cut and in any low slab with a gap under 0.6 eV. A magnetic state is given if it's over 4 meV lower, so where moments are just setting in, a traction can be too high by a few per cent of the peak. PBEsol and r²SCAN+rVV10 repeated the key energies, and the traction at r²SCAN's peak, as single points on its structures, strained to their own lattices, but for r²SCAN+rVV10, which is on r²SCAN's. HSE06 repeated the relaxed work on the unstrained structures and 8 k-points, with r²SCAN's change to the finer mesh added. The other functionals had the starting moments of r²SCAN's magnetic states, and tried no others. Bader's charges are from critic2. Neighbours are listed out to 2.24 Å, or to 1.22 times the nearest one's distance if that is more, and gaps are those on the k-mesh. There is no spin–orbit coupling, zero-point motion or temperature.", "known_errors": "On the cases calculated so far, the main method missed its check against published measurements, most of them taken from abstracts or at second hand: Griffith's toughness was off by 31% (0.18 MPa√m) at the median of 37 measured planes of brittle crystals, and too low in 25, and the order was right in 92% of the pairs whose measurements differ by over 30%. The plane of lowest toughness was one that is seen to cleave most readily in 36 of 47 crystals. In a sample of planes, a finer k-mesh or a thicker slab moved the work by under 1%, but by 3% where a face reconstructs deeply. Single points in a second code, our DFT code, on the same structures gave most works within 2%, and all within about 4%. With dispersion a slab still attracts its images: twice the vacuum raised such functionals' works by up to 0.013 J/m², which is 3% of a layered crystal's. A harder search of the wider cells was then added wherever a wider form competes, except in metallic elements, but such a plane may have a still lower one. The traction is that of the cut of the lowest rigid work, and on the learned potential another cut's peak is over 10% lower in 4% of planes.", "doubts": ["Some of these results are doubtful; see the notes after them."], "rigid_work_of_separation_J_per_m2": {"r2SCAN": 4.81, "PBEsol": 4.71, "r2SCAN+rVV10": 5.21}, "relaxed_work_of_separation_J_per_m2": {"r2SCAN": 3.53, "PBEsol": 3.4, "r2SCAN+rVV10": 3.88, "HSE06": 3.64}, "agreement_on_the_relaxed_work": "The methods span 0.48 J/m², or 13% of their mean size.", "peak_traction_GPa": {"r2SCAN": 41.6, "PBEsol": 39.8, "r2SCAN+rVV10": 42.8}, "agreement_on_the_traction": "The methods span 3 GPa, or 7% of their mean size.", "opening_at_the_peak_r2SCAN_ang": 0.45, "cut": {"bonds_broken_in_the_cell": "2 Ge–N of 1.84 Å", "outermost_atoms": "1 Ge on both faces", "gap_between_its_atomic_planes_ang": 1.31, "bonds_broken_per_nm2": 8.0, "rigid_work_per_broken_bond_r2SCAN_eV": 3.74}, "perfect_crystal_r2SCAN": {"space_group": "P6_3/m (176)", "conventional_cell_to_which_the_indices_refer": {"a_ang": 8.057, "c_ang": 3.087, "gamma": 120.0}, "gap_eV": 2.56, "atoms": [{"element": "Ge", "neighbours_ang": "3 N at 1.839, 1 N at 1.849", "bader_charge_e": 2.18}, {"element": "N", "neighbours_ang": "3 Ge at 1.836", "bader_charge_e": -1.62}, {"element": "N", "neighbours_ang": "3 Ge at 1.843", "bader_charge_e": -1.64}]}, "rigid_opening_r2SCAN": {"columns": ["opening_ang", "energy_J_per_m2", "traction_GPa", "gap_eV", "largest_moment_muB"], "rows": ["0 | 0.0 | -0.44 | 2.56 | –", "0.15 | 0.239 | 27.8 | 2.15 | –", "0.3 | 0.759 | 39.4 | 1.72 | –", "0.45 | 1.372 | 41.6 | 1.29 | –", "0.6 | 1.988 | 39.8 | 0.85 | –", "0.8 | 2.74 | 35.3 | 0.31 | –", "1.05 | 3.508 | 26.4 | 0.0 | –", "1.4 | 4.155 | 12.3 | 0.0 | 0.29", "1.9 | 4.52 | 4.6 | 0.0 | 0.41", "2.6 | 4.716 | 1.3 | 0.0 | 0.47", "3.6 | 4.78 | 0.35 | 0.0 | 0.49", "apart | 4.811 | – | 0.0 | 0.49"]}, "starts_on_the_coarser_mesh_r2SCAN": [{"start": "the rigid cut", "work_J_per_m2": 3.81}, {"start": "the rigid cut", "cut": {"bonds_broken_in_the_cell": "2 Ge–N of 1.84 Å", "outermost_atoms": "1 Ge on both faces", "gap_between_its_atomic_planes_ang": 1.31}, "work_J_per_m2": 3.97}, {"start": "the rigid cut", "cut": {"bonds_broken_in_the_cell": "2 Ge–N of 1.85 Å", "outermost_atoms": "1 N on both faces", "gap_between_its_atomic_planes_ang": 0.38}, "work_J_per_m2": 3.81}, {"start": "the potential's lowest", "cut": {"bonds_broken_in_the_cell": "2 Ge–N of 1.85 Å", "outermost_atoms": "1 N on both faces", "gap_between_its_atomic_planes_ang": 0.38}, "work_J_per_m2": 3.81}, {"start": "a trial of moments", "work_J_per_m2": 3.53, "ended": "as the one given"}, {"start": "a shake of the best", "work_J_per_m2": 3.53}], "relaxed_slab_r2SCAN": {"its_own_cut": {"bonds_broken_in_the_cell": "1 Ge–N of 1.84 Å, 2 Ge–N of 1.85 Å", "outermost_atoms": "1 Ge on both faces", "gap_between_its_atomic_planes_ang": 0.46}, "slab_gap_eV": 0.0, "work_function_eV": {"upper_face": 5.63, "lower_face": 7.31}, "moment_muB_per_cell": 2.0, "outermost_atoms_of_the_upper_face": [{"element": "Ge", "depth_ang": 0.0, "moved_outwards_ang": -0.42, "moved_sideways_ang": 1.09, "neighbours_ang": "2 N at 1.878, 1 N at 1.907", "bader_charge_e": 1.51, "moment_muB": 0.33}, {"element": "N", "depth_ang": 0.57, "moved_outwards_ang": 0.02, "moved_sideways_ang": 0.22, "neighbours_ang": "3 Ge at 1.879", "bader_charge_e": -1.54, "moment_muB": 0.14}, {"element": "N", "depth_ang": 0.96, "moved_outwards_ang": 0.0, "moved_sideways_ang": 0.18, "neighbours_ang": "2 Ge at 1.854, 1 Ge at 1.907", "bader_charge_e": -1.56, "moment_muB": 0.09}, {"element": "Ge", "depth_ang": 1.98, "moved_outwards_ang": -0.02, "moved_sideways_ang": 0.02, "neighbours_ang": "1 N at 1.837, 3 N at 1.852", "bader_charge_e": 2.14, "moment_muB": 0.01}, {"element": "Ge", "depth_ang": 2.4, "moved_outwards_ang": 0.02, "moved_sideways_ang": 0.03, "neighbours_ang": "1 N at 1.833, 2 N at 1.844, 1 N at 1.882", "bader_charge_e": 2.14, "moment_muB": 0.03}], "outermost_atoms_of_the_lower_face": [{"element": "N", "depth_ang": 0.0, "moved_outwards_ang": 0.3, "moved_sideways_ang": 0.05, "neighbours_ang": "2 Ge at 1.800", "bader_charge_e": -1.15, "moment_muB": 0.48}, {"element": "N", "depth_ang": 0.22, "moved_outwards_ang": -0.12, "moved_sideways_ang": 0.04, "neighbours_ang": "1 Ge at 1.829, 2 Ge at 1.857", "bader_charge_e": -1.57, "moment_muB": 0.02}, {"element": "N", "depth_ang": 0.44, "moved_outwards_ang": -0.16, "moved_sideways_ang": 0.1, "neighbours_ang": "2 Ge at 1.829, 1 Ge at 1.885", "bader_charge_e": -1.56, "moment_muB": 0.01}, {"element": "Ge", "depth_ang": 0.69, "moved_outwards_ang": -1.06, "moved_sideways_ang": 0.01, "neighbours_ang": "1 N at 1.795, 2 N at 1.857, 1 N at 1.937", "bader_charge_e": 2.07, "moment_muB": -0.01}, {"element": "Ge", "depth_ang": 0.84, "moved_outwards_ang": -0.03, "moved_sideways_ang": 0.06, "neighbours_ang": "3 N at 1.829, 1 N at 1.896", "bader_charge_e": 2.13, "moment_muB": 0.0}], "structure": {"cell_ang": [[3.087, 0.0, 0.0], [0.0, 8.057, 0.0], [0.0, 0.0, 33.0]], "atoms_ang": ["Ge -0.772 2.317 7.315", "N -2.316 1.397 6.847", "N -0.772 -1.217 7.066", "N -0.772 3.976 6.629", "Ge -2.316 -0.323 7.469", "Ge -0.772 5.186 7.968", "N -2.316 -0.097 9.352", "N -2.316 5.174 9.032", "N -0.772 2.382 9.251", "Ge -2.316 1.656 9.941", "Ge -2.316 -1.619 10.384", "N -0.772 -1.670 11.395", "N -2.316 1.532 11.775", "Ge -0.772 1.451 12.776", "Ge -0.772 -1.721 13.242", "N -2.316 -2.575 13.753", "N -0.772 -5.143 13.886", "N -0.772 0.000 13.907", "Ge -2.316 -4.294 14.416", "Ge -0.772 0.265 15.723", "N -2.316 -4.029 16.233", "N -2.316 1.114 16.254", "N -0.772 -1.439 16.441", "Ge -2.316 -2.323 16.912", "Ge -2.316 -5.469 17.370", "N -0.772 -5.504 18.371", "N -2.316 -2.553 18.746", "Ge -0.772 -2.577 19.750", "Ge -0.772 -5.707 20.205", "N -2.316 -6.583 20.672", "N -0.772 -9.143 20.827", "N -0.772 -4.009 20.909", "Ge -2.316 -8.296 21.359", "Ge -0.772 -3.774 22.736", "N -2.316 -8.049 23.159", "N -2.316 -2.927 23.279", "N -0.772 -5.463 23.487", "Ge -2.316 -6.378 23.912", "Ge -2.316 -9.479 24.332", "N -0.772 -9.355 25.350", "N -2.316 -6.801 25.746", "Ge -0.772 -7.709 26.311"]}}, "notes_on_the_results": {"doubts": ["From either of two starts, a single point for PBEsol's value kept under half the moments of the state that it repeats, so it may be another magnetic state's.", "From either of two starts, a single point for r²SCAN+rVV10's value kept under half the moments of the state that it repeats, so it may be another magnetic state's.", "The clean slab relaxed without the dipole correction, though its faces' levels differ by 1.7 eV. With it its ions would move a little, and those levels with them.", "Atoms over 2 Å below the clean slab's faces moved by up to 1.2 Å, which in a metastable crystal may begin another phase. Part of the gain would then be the crystal's, and grow with the slab's thickness.", "The cut's two faces differ, and charge or a field can pass between them through so thin a slab. The work may then depend on its thickness. The rigid cut has no gap, as is usual for a polar cut, whose work may be much lower with a stepped cut in a larger cell than was searched.", "r²SCAN gave no result in the wider cells, so a reconstruction may have been missed. Our computing time ended before its runs did.", "A form in a wider cell had already reached a work about 9% lower, on the coarser mesh. So the relaxed work isn't this plane's lowest, and no toughness is given."]}, "run_times": ["r²SCAN relaxation of the crystal, in VASP (14 atoms): 576 s on 32 vCPUs (AMD EPYC).", "a search of cuts and their faces on the learned potential PET-MAD, 2 runs (42 atoms): 671 to 999 s each on 16 vCPUs (AMD EPYC).", "r²SCAN relaxation of a slab, in VASP, 27 runs (42 to 84 atoms): 1,023 to 22,804 s each on 32 vCPUs (AMD EPYC, Intel Xeon).", "r²SCAN relaxation of a slab, from a shake, in VASP (42 atoms): 5,863 s on 32 vCPUs (AMD EPYC).", "r²SCAN single point of a slab, in VASP, 6 runs (42 atoms): 739 to 3,077 s each on 32 vCPUs (AMD EPYC, Intel Xeon).", "r²SCAN single point of the closed cell, in VASP, 2 runs (42 atoms): 462 to 670 s each on 32 vCPUs (AMD EPYC).", "r²SCAN single point of a partly opened cut, in VASP, 10 runs (42 atoms): 307 to 2,822 s each on 32 vCPUs (AMD EPYC, Intel Xeon).", "PBEsol relaxation of the crystal, in VASP (14 atoms): 115 s on 32 vCPUs (AMD EPYC).", "PBEsol single point of the closed cell, in VASP (42 atoms): 361 s on 32 vCPUs (AMD EPYC).", "PBEsol single point of a slab, in VASP, 4 runs (42 atoms): 1,810 to 3,091 s each on 32 vCPUs (AMD EPYC).", "PBEsol single point of a partly opened cut, in VASP (42 atoms): 311 s on 32 vCPUs (Intel Xeon).", "r²SCAN+rVV10 single point of the closed cell, in VASP (42 atoms): 338 s on 32 vCPUs (AMD EPYC).", "r²SCAN+rVV10 single point of a slab, in VASP, 3 runs (42 atoms): 2,497 to 7,042 s each on 32 vCPUs (AMD EPYC).", "r²SCAN+rVV10 single point of a partly opened cut, in VASP (42 atoms): 601 s on 32 vCPUs (AMD EPYC).", "HSE06 single point of the closed cell, in VASP (42 atoms): 5,417 s on 32 vCPUs (AMD EPYC).", "a single point, in VASP, with no result as it passed its time limit: 36,004 s on 32 vCPUs (AMD EPYC).", "HSE06 single point of a slab, in VASP (42 atoms): 11,818 s on 32 vCPUs (AMD EPYC).", "a search of faces in a wider cell on the learned potential PET-MAD, 12 runs (84 atoms): 2,791 to 9,314 s each on 16 vCPUs (AMD EPYC, Intel Xeon).", "r²SCAN phonons and stiffness of the unstrained crystal, in VASP (28 atoms): 2,872 s on 32 vCPUs (AMD EPYC)."]}